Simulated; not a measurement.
{"formula": "Mg6SnO8", "space_group": "Fm-3m", "property": "pair of antisites", "of": {"defect": "Mg and Sn on each other's sites", "charge": 0}, "method": {"name": "r²SCAN supercell, relaxed in a fixed cell", "program": "dft", "known_error": "It wasn't checked against measurement; in our tests larger cells changed it by up to 0.52 eV, and may change it by more where the two atoms aren't neighbours or leave their sites."}, "notes": ["Two nearby atoms of unlike elements, from among Mg and Sn, were exchanged in a supercell of 90 atoms that repeats every 10.5 Å, and all atoms were relaxed in the fixed cell.", "Only the neutral defect was calculated, though in a crystal with a gap a charged one may cost less.", "The values leave out spin–orbit coupling.", "The remaining notes are on the crystal's structure and ground state.", "The gap in r²SCAN is typically 20 to 30% too narrow, by our tests."], "structure": {"cell": {"a": 8.537}, "sites": [["Mg", "24d", 0, 0.25, 0.25], ["Sn", "4a", 0, 0, 0], ["O", "8c", 0.25, 0.25, 0.25], ["O", "24e", 0.2391, 0, 0]], "relaxed_in": "r²SCAN", "starting_structure": "a guess, made by putting other elements into a known structure and scaling its cell"}, "values": {"energy_to_exchange_two_nearby_atoms_eV": 1.22}, "ground_state": {"method": "r²SCAN", "program": "dft", "energy_above_hull_meV_per_atom": 64, "magnetic_order": "none"}, "notes_on_the_results": {"notes": ["The pair is Mg–Sn (3.02 Å), whose exchange takes 1.22 eV.", "The mean distance to the atoms that were nearest to each site goes from 2.14 to 2.09 Å with Sn on Mg's site (6 O) and from 2.04 to 2.04 Å with Mg on Sn's site (6 O).", "The crystal's gap in r²SCAN is 4.66 eV, and the swap leaves 6.0 electrons in it, about 0.4 eV above the valence band.", "A learned potential (PET-OMat) gave DFT its first guess, and found no other low minimum by pushing the atoms around this pair, leaving aside any in which it goes back."]}, "run_times": {"this_property": ["The learned potential PET-OMat, relaxations of a supercell with an antisite pair (90 atoms, 1 defect position): 35 s on 16 vCPUs (AMD EPYC).", "r²SCAN relaxation in a fixed cell, 2 runs (90 atoms, 6 k-points, 4 steps): 22 to 23 s each on 16 vCPUs (AMD EPYC).", "r²SCAN single point, 3 runs (90 atoms): from 30 s (6 k-points, spin-polarised) to 43 s (3×3×3 k-mesh) on 16 vCPUs (AMD EPYC), summing to 1.7 min.", "r²SCAN single point, 2 runs (15 atoms): 6 s (36 k-points) and 12 s (162 k-points) on 4 vCPUs (AMD EPYC).", "Together these used 50 vCPU-minutes.", "Its runs, timed or not, include those on the perfect crystal."]}}